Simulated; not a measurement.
{"formula": "La2Au7Al3", "space_group": "P2/m", "property": "Bader charges", "method": {"name": "r²SCAN, with Bader's analysis of the density", "program": "our DFT code", "known_error": "In our tests on over 100 crystals, our DFT code's and VASP's mean charges of an element differed by 0.01 e in the median, and by about 0.3 e at most, in perchlorates, where our DFT code's match a calculation with all the electrons."}, "notes": ["Sites are numbered by element in the order of the structure's list, and are given only where an element's atoms differ by 0.05 e or more.", "A Bader charge is not an oxidation state: in a salt it's usually smaller, and in an alloy it also counts how the atoms share the space.", "Our own script averages the atoms' charges, and gives any maximum of the density on a bond between two like atoms of a non-metal or metalloid to those atoms.", "Electrons between the atoms, as in an electride, count as an atom's unless the density has a maximum there.", "The values leave out spin–orbit coupling."], "values": {"mean_charges_e": {"La": 1.68, "Au": -1.09, "Al": 1.43}, "charges_of_unlike_sites_e": {"Au1": -0.9, "Au2": -0.69, "Au3": -1.27, "Au4": -0.94, "Au5": -1.44, "Al1": 1.17, "Al2": 1.55}, "mean_basin_volumes_Å3": {"La": 22.0, "Au": 23.8, "Al": 10.6}}, "structure": {"cell": {"a": 5.796, "b": 4.481, "c": 9.337, "beta": 91.08}, "sites": [["La", "2m", 0.2324, 0, 0.7522], ["Au", "1b", 0, 0.5, 0], ["Au", "1e", 0.5, 0.5, 0], ["Au", "1f", 0, 0.5, 0.5], ["Au", "2m", 0.2605, 0, 0.1], ["Au", "2m", 0.2856, 0, 0.4112], ["Al", "1h", 0.5, 0.5, 0.5], ["Al", "2n", 0.2379, 0.5, 0.2482]], "relaxed_in": "r²SCAN", "starting_structure": "a guess, made by putting other elements into another crystal's structure, and relaxing or resizing it with learned potentials"}, "ground_state": {"method": "r²SCAN", "program": "our DFT code", "energy_above_hull_meV_per_atom": 58, "magnetic_order": "none"}, "repeats": [{"of": "Bader's analysis", "report": ["The program critic2 divided VASP's r²SCAN density of our DFT code's structure among the atoms by Bader's method.", "Bader charges, in e, as each element's mean: La +1.67, Au −1.08 and Al +1.42.", "Where an element's atoms differ, their charges by site are: Au1 −0.90, Au2 −0.69, Au3 −1.27, Au4 −0.93, Au5 −1.43, Al1 +1.17 and Al2 +1.54."]}], "run_times": {"this_property": ["Our DFT code, r²SCAN single point with Bader charges (12 atoms, 378 k-points): 24 s on 16 vCPUs (Intel Xeon)."]}}